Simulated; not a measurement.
{"formula": "TiNbNi6", "space_group": "P-6m2", "property": "plasma frequency and Fermi velocity", "method": {"name": "r²SCAN", "program": "The DFT code and BoltzTraP2 26.3.1", "known_error": "In our tests on 28 metals, its plasma frequencies missed the measured ones by 13% in the median and were mostly too high, most of all in the magnets Fe and FeSn, at 1.7 and 2.6 times the measured."}, "notes": ["BoltzTraP2 interpolated the bands from 444 irreducible k-points. The sums over the Fermi surface are at 300 K, without spin–orbit coupling. The plasma frequency is Drude's, unscreened. All electrons are taken to have one mean free path λ, which isn't calculated. Correlations that make electrons heavier are left out."], "structure": {"cell": {"a": 5.079, "c": 4.201}, "sites": [["Ti", "1a", 0, 0, 0], ["Nb", "1d", "1/3", "2/3", 0.5], ["Ni", "3j", 0.5055, 0.4945, 0], ["Ni", "3k", 0.8295, 0.1705, 0.5]], "relaxed_in": "r²SCAN", "starting_structure": "a guess, made by putting other elements into a known structure and scaling its cell"}, "values": {"plasma_frequency_eV": 2.93, "rms_fermi_velocity_1e5_m_per_s": 2.75, "resistivity_times_mean_free_path_1e-16_ohm_m2": 18.1, "lowest_plasma_frequency_eV": 2.5, "highest_plasma_frequency_eV": 3.65, "resistivity_times_mean_free_path_along_best_axis_1e-16_ohm_m2": 10.2, "resistivity_times_mean_free_path_along_worst_axis_1e-16_ohm_m2": 29.5}, "ground_state": {"method": "r²SCAN", "program": "dft", "energy_above_hull_meV_per_atom": 16, "magnetic_order": "none"}, "notes_on_the_results": {"notes": ["The plasma frequency is 2.50 eV in the ab plane and 3.65 along c, with a root mean square of 2.93. On their own k-mesh, these sums have 0.51 states per eV and atom at the Fermi level.", "The resistivity times λ is 29.5 × 10⁻¹⁶ Ω m² in the ab plane and 10.2 along c, with a harmonic mean of 18.1."]}, "run_times": {"this_property": ["r²SCAN single point with band energies, 2 runs (8 atoms, 640 k-points): 21 s (bands at 72 k-points) and 25 s (bands at 189 k-points) on 4 vCPUs (AMD EPYC).", "r²SCAN single point with band energies, 3 runs (8 atoms, 640 k-points): from 13 s (bands at 320 k-points) to 19 s (bands at 444 k-points) on 16 vCPUs (AMD EPYC), summing to 49 s.", "BoltzTraP2, band interpolation and Boltzmann transport, 3 runs (8 atoms): from 3 s (5 bands, 72 irreducible k-points) to 6 s (6 bands, 189 irreducible k-points) on 4 vCPUs (AMD EPYC), summing to 14 s.", "Together these used 17 vCPU-minutes."]}}